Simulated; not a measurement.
{"series": "Adsorption of the chlorosilanes on amorphous SiO₂ with 2.1 OSiMe₃ and 2.1 OH per nm²", "what_changes": "the number of Cl", "about": "These values are gathered from the members' own records, and the series may have further members that aren't given here. A pair of members is compared in the methods that have both. The methods disagree on it if two put it in opposite orders, each by more than any stated margin, and it's otherwise too close to tell if one is within that margin. Signs are counted likewise. A percentage is null where the mean size is within the margin. Agreement between methods doesn't show that they're right.", "quantities": [{"quantity": "adsorption energy, in eV", "methods_and_checks": ["Plane-wave PAW DFT, with one adsorbate in a periodic slab's cell. A learned potential proposed the poses, r²SCAN+rVV10 relaxed the best, and the other functionals took its lowest structure, which they relaxed again on metals and left as it was elsewhere, so another form may be lower in them. Each value is for the lowest structure found in which the adsorbate stays whole, counted from the clean slab and the free adsorbate, and is negative for binding. A member that reacted in every start, or in effect in its lowest structure, is missing. Reactions weren't searched for and no barrier was calculated, so a member with no remark on a lower product may be only metastable too. Members can also differ in their cell, as each one's coverage shows, and unlike surfaces in their slab's thickness and in how fully they're ended."], "members": [{"member": "SiH4", "note": "0.7 per nm²; no bond to the surface, reaching below the outermost atoms; counted from a metastable form of the clean slab; its class is unchecked against measurements; its own record has a doubt", "r²SCAN+rVV10": -0.31, "rev-vdW-DF2": -0.27, "RPBE-D3": -0.25, "HSE06-D3": -0.39, "ωB97M-V": -0.39}, {"member": "SiH2Cl2", "note": "0.7 per nm²; no bond to the surface, reaching below the outermost atoms; counted from a metastable form of the clean slab; its class is unchecked against measurements; its own record has a doubt", "r²SCAN+rVV10": -0.47, "rev-vdW-DF2": -0.42, "RPBE-D3": -0.44, "HSE06-D3": -0.55, "ωB97M-V": -0.51}, {"member": "SiCl4", "note": "0.7 per nm²; no bond to the surface, reaching below the outermost atoms; counted from another form of the clean slab, 0.08 eV below its first in r²SCAN+rVV10; its class is unchecked against measurements", "r²SCAN+rVV10": -0.45, "rev-vdW-DF2": -0.38, "RPBE-D3": -0.38, "HSE06-D3": -0.56, "ωB97M-V": -0.52}], "agreement": {"margin": 0.05, "all methods": {"on_each_member's_sign": {"agree": 3, "disagree": 0}, "on_each_pair's_order": {"agree": 2, "disagree": 0, "too_close_to_tell": 1}}, "rev-vdW-DF2 against r²SCAN+rVV10": {"on_each_member's_sign": {"agree": 3, "disagree": 0}, "on_each_pair's_order": {"agree": 2, "disagree": 0, "too_close_to_tell": 1}, "mean_difference": 0.0533, "mean_absolute_difference_as_percent_of_the_mean_size": 13.0, "mean_absolute_difference_in_changes_between_members_as_percent_of_their_mean_size": 18.8}, "RPBE-D3 against r²SCAN+rVV10": {"on_each_member's_sign": {"agree": 3, "disagree": 0}, "on_each_pair's_order": {"agree": 2, "disagree": 0, "too_close_to_tell": 1}, "mean_difference": 0.0533, "mean_absolute_difference_as_percent_of_the_mean_size": 13.0, "mean_absolute_difference_in_changes_between_members_as_percent_of_their_mean_size": 25.0}, "HSE06-D3 against r²SCAN+rVV10": {"on_each_member's_sign": {"agree": 3, "disagree": 0}, "on_each_pair's_order": {"agree": 2, "disagree": 0, "too_close_to_tell": 1}, "mean_difference": -0.09, "mean_absolute_difference_as_percent_of_the_mean_size": 22.0, "mean_absolute_difference_in_changes_between_members_as_percent_of_their_mean_size": 18.8}, "ωB97M-V against r²SCAN+rVV10": {"on_each_member's_sign": {"agree": 3, "disagree": 0}, "on_each_pair's_order": {"agree": 2, "disagree": 0, "too_close_to_tell": 1}, "mean_difference": -0.0633, "mean_absolute_difference_as_percent_of_the_mean_size": 15.4, "mean_absolute_difference_in_changes_between_members_as_percent_of_their_mean_size": 25.0}}}]}